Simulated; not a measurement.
{"formula": "Nb3P6TeO24", "space_group": "R3", "property": "Bader charges", "method": {"name": "r²SCAN, with Bader's analysis of the density", "program": "our DFT code", "known_error": "In our tests on over 100 crystals, our DFT code's and VASP's mean charges of an element differed by 0.01 e in the median, and by about 0.3 e at most, in perchlorates, where our DFT code's match a calculation with all the electrons."}, "notes": ["Sites are numbered by element in the order of the structure's list, and are given only where an element's atoms differ by 0.05 e or more.", "A Bader charge is not an oxidation state: in a salt it's usually smaller, and in an alloy it also counts how the atoms share the space.", "Our own script averages the atoms' charges, and gives any maximum of the density on a bond between two like atoms of a non-metal or metalloid to those atoms.", "The values leave out spin–orbit coupling.", "The remaining notes are on the crystal's structure and ground state.", "r²SCAN can choose the wrong magnetic order, or give one to a crystal that really has none."], "caution": "The crystal's structure or ground state is in some doubt; see the notes after the results.", "values": {"mean_charges_e": {"Nb": 2.92, "P": 3.91, "Te": 2.7, "O": -1.45}, "charges_of_unlike_sites_e": {"Nb1": 2.74, "Nb2": 2.99, "Nb3": 3.02, "O1": -1.45, "O2": -1.44, "O3": -1.47, "O4": -1.49, "O5": -1.43, "O6": -1.41, "O7": -1.47, "O8": -1.47}, "mean_basin_volumes_Å3": {"Nb": 9.4, "P": 2.8, "Te": 13.6, "O": 16.5}}, "structure": {"cell": {"a": 8.745, "c": 22.347}, "sites": [["Nb", "3a", 0, 0, 0], ["Nb", "3a", 0, 0, 0.2158], ["Nb", "3a", 0, 0, 0.4968], ["P", "9b", -0.0025, 0.2804, 0.6065], ["P", "9b", 0.0161, 0.7344, 0.1055], ["Te", "3a", 0, 0, 0.7128], ["O", "9b", 0.0123, 0.1893, 0.5498], ["O", "9b", 0.0194, 0.8306, 0.1636], ["O", "9b", 0.0751, 0.8601, 0.0521], ["O", "9b", 0.0777, 0.8333, 0.7642], ["O", "9b", 0.1449, 0.476, 0.9305], ["O", "9b", 0.1556, 0.6765, 0.1142], ["O", "9b", 0.187, 0.45, 0.325], ["O", "9b", 0.1751, 0.4437, 0.619]], "relaxed_in": "r²SCAN", "starting_structure": "a guess, made by putting other elements into another crystal's structure, and relaxing or resizing it with learned potentials"}, "ground_state": {"method": "r²SCAN", "program": "our DFT code", "energy_above_hull_meV_per_atom": 14, "magnetic_order": "ferromagnetic"}, "notes_on_the_results": {"notes": ["The basins leave out 8% of the cell, where the density is under 0.001 electrons per bohr³.", "The remaining notes are on the crystal's structure and ground state.", "Without a U, the gap in r²SCAN of a compound with moments on an open d shell can be several times too narrow."]}, "run_times": {"this_property": ["Our DFT code, r²SCAN single point with Bader charges (34 atoms, 98 k-points, spin-polarised): 57 s on 16 vCPUs (AMD EPYC)."]}}